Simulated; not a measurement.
{"series": "Substitutional Mn at the prismatic ⟨a⟩ edge dislocation in hcp elements", "what_changes": "the host", "about": "These values are gathered from the members' own records, and the series may have further members that aren't given here. A pair of members is compared in the methods that have both. The methods disagree on it if two put it in opposite orders, each by more than any stated margin, and it's otherwise too close to tell if one is within that margin. Signs are counted likewise. A percentage is null where the mean size is within the margin. Agreement between methods doesn't show that they're right.", "quantities": [{"quantity": "the binding energy at the best place found, in eV (positive for attraction)", "methods_and_checks": ["Plane-wave PAW DFT, on periodic arrays of dislocations 1 to 4 nm apart. PBEsol relaxed the structures, or RPBE those of Fe, Co and Ni, and the other methods are single points. This kind of calculation narrowly missed its check against measurements. r²SCAN gave 9 of 13 bindings within a factor of 1.5 (median error 18%), while H in Al, N in Fe, O in Ta and Ag in Al were 36 to 70% too weak. Differences between like cases had 13 of 16 signs right, but a median error of 53%, where 50% was allowed. That covers only the hosts Al, Fe, Ni, Cu, Ag, Ta and W."], "members": [{"member": "Ti", "note": "Its record lists doubts."}, {"member": "Co", "note": "Its record lists doubts.", "r²SCAN": 1.0}, {"member": "Zr", "note": "Its record lists doubts.", "r²SCAN": -0.13}, {"member": "Ru"}]}]}